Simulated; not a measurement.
{"formula": "Sr3LaP3", "space_group": "P2_13", "property": "band gap", "method": {"name": "HSE06, without phonons or spin–orbit coupling, but for the values that name the coupling", "program": "dft", "known_error": "In our tests on 150 semiconductors to which it gave 1 to 4 eV, HSE06 missed the measured gap by 0.3 eV on average, and was up to about 1 eV too narrow in ionic ones."}, "structure": {"cell": {"a": 9.18}, "sites": [["Sr", "4a", 0.0658, 0.0658, 0.0658], ["Sr", "4a", 0.5692, 0.5692, 0.5692], ["Sr", "4a", 0.8138, 0.8138, 0.8138], ["La", "4a", 0.3126, 0.3126, 0.3126], ["P", "12b", 0.0079, 0.2505, 0.3783]], "relaxed_in": "r²SCAN+rVV10", "starting_structure": "a guess, made by putting other elements into another crystal's structure, and relaxing or resizing it with learned potentials"}, "values": {"band_gap_eV": 1.83, "gap_type": "direct", "valence_top_at": "Γ", "conduction_bottom_at": "Γ", "least_direct_gap_eV": 1.83, "band_gap_with_spin_orbit_eV": 1.81}, "ground_state": {"method": "r²SCAN+rVV10", "program": "dft", "energy_above_hull_meV_per_atom": 7, "band_gap_eV": 1.5, "magnetic_order": "none"}, "notes_on_the_results": {"notes": ["The gap with spin–orbit coupling is HSE06's, less the 0.02 eV that the coupling takes from the gap in r²SCAN on this structure.", "The remaining notes are on the crystal's structure and ground state.", "The crystal lies 7 meV per atom above another structure of this formula, one from our own calculations in space group R3c."]}, "run_times": {"this_property": ["HSE06 single point with band energies (28 atoms, 3×3×3 k-mesh, bands at 2 k-points): 45 s on 32 vCPUs (AMD EPYC).", "r²SCAN single point, 2 runs (28 atoms): 17 s (3×3×3 k-mesh) and 32 s (54 k-points) on 4 vCPUs (AMD EPYC).", "r²SCAN single point with band energies (28 atoms, 3×3×3 k-mesh, bands at 31 k-points): 30 s on 16 vCPUs (AMD EPYC).", "r²SCAN single point with band energies (28 atoms, 3×3×3 k-mesh, bands at 3 k-points): 28 s on 4 vCPUs (AMD EPYC).", "r²SCAN+SOC single point with band energies (28 atoms, 3×3×3 k-mesh, with a search for the band edges over many further k-points): 2.4 min on 16 vCPUs (AMD EPYC).", "Together these used 76 vCPU-minutes.", "Of these, the runs added for a study of the band edges with spin–orbit coupling (methods run: r²SCAN, r²SCAN+SOC) used 52 vCPU-minutes.", "A calculation may also rest on runs that weren't added for it."]}}